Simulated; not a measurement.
{"formula": "Sr5In9", "space_group": "R-3m", "property": "orbital make-up of the electronic states", "method": {"name": "r²SCAN, with Löwdin's projections of the states", "program": "our DFT code", "known_error": "In our tests on 61 crystals, our DFT code and VASP agreed within 0.05 eV on a centre and 1 point on a share nine times in ten, but another choice of orbitals often changes a share by 10 to 60% of itself, and typically moves a centre by 0.1 eV, or by 0.3 for an early metal's d and 0.7 for a metal's p."}, "notes": ["Our DFT code projects the states on free atoms' orbitals, made orthogonal by Löwdin's method, and our own script averages over energy, so counts and shares are approximate.", "A shell's centre is the mean energy of the middle 80% of its filled states, over all its element's atoms, and its marks are the means around their 10% and 90% points. Its count includes its share of the bonds, so a formally empty shell has one too.", "Energies are from the Fermi level, and states are counted down to −17 eV. A shell may have gaps between its marks, so its centre is a mean and needn't be a level. Weight in a distant band can pull a mark far out, and the centre too.", "Densities of states are of both spins, and are converged to about 5%, except beside narrow peaks and in dips. Those at the Fermi level are averaged over about 0.1 eV, so beside a steep edge they take in its tail.", "The rest of the states lies in shells that aren't named, such as most elements' outer s, or in no orbital, as between the atoms. Most metals' empty p shells aren't projected on, so their neighbours' counts and shares take in part of that weight.", "The empty d shell of Sr is projected on for the shares, and not for the counts.", "The d shell of Sr is wide enough to take in part of the neighbours' states, so its weight at the Fermi level can be too high.", "These states are calculated without spin–orbit coupling, which would split In 5p."], "structure": {"cell": {"a": 6.259, "c": 37.468}, "sites": [["Sr", "3a", 0, 0, 0], ["Sr", "6c", 0, 0, 0.183], ["Sr", "6c", 0, 0, 0.2823], ["In", "3b", 0, 0, 0.5], ["In", "6c", 0, 0, 0.3701], ["In", "18h", 0.1609, 0.8391, 0.0998]], "relaxed_in": "r²SCAN", "starting_structure": "a guess, made by putting other elements into another crystal's structure, and relaxing or resizing it with learned potentials"}, "values": {"filled_shells": {"In 5s": {"electrons_per_atom": 1.3, "centre_eV": -5.36, "lower_mark_eV": -8.3, "upper_mark_eV": -2.0}, "In 5p": {"electrons_per_atom": 2.5, "centre_eV": -2.43, "lower_mark_eV": -6.5, "upper_mark_eV": -0.5}}, "states_at_the_fermi_level_per_eV_per_atom": 0.38, "mean_states_per_eV_per_atom_in_ranges_from_the_fermi_level": {"−1.5 to 0 eV": 0.51, "−0.3 to 0 eV": 0.4, "0 to 0.3 eV": 0.37, "0 to 1.5 eV": 0.45}, "shares_at_the_fermi_level_percent": {"In 5p": 52, "Sr 4d": 35, "In 5s": 8, "the rest": 5}, "states_at_the_fermi_level_per_eV_per_atom_of_its_element": {"Sr 4d": 0.38, "In 5s": 0.045, "In 5p": 0.31}}, "ground_state": {"method": "r²SCAN", "program": "our DFT code", "energy_above_hull_meV_per_atom": 80, "magnetic_order": "none"}, "notes_on_the_results": {"notes": ["Within 1.5 eV of the Fermi level the density of states, per eV and atom and averaged over about 0.1 eV, is highest (0.76) at −1.40 eV. It stays above half of that from −2.58 to +0.13 eV, which reaches beyond those 1.5 eV. Within 1.5 eV of the Fermi level it is lowest (0.31) at +0.25 eV."]}, "run_times": {"this_property": ["Our DFT code, r²SCAN single point with density of states, 2 runs (14 atoms, 7×7×7 k-mesh, 12×12×12 k-mesh for the density of states): 47 to 98 s each on 16 vCPUs.", "Of these, the runs added for the analysis of the shells (methods run: r²SCAN) used 13 vCPU-minutes.", "Of these, the runs added for the analysis of the Fermi level (methods run: r²SCAN) used 26 vCPU-minutes.", "A calculation may also rest on runs that weren't added for it."]}}